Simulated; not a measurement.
{"formula": "Eu3TaO6", "space_group": "R-3", "property": "Bader charges", "method": {"name": "r²SCAN, with Bader's analysis of the density", "program": "our DFT code", "known_error": "In our tests on over 100 crystals, our DFT code's and VASP's mean charges of an element differed by 0.01 e in the median, and by about 0.3 e at most, in perchlorates, where our DFT code's match a calculation with all the electrons."}, "notes": ["A Bader charge is not an oxidation state: in a salt it's usually smaller, and in an alloy it also counts how the atoms share the space.", "Our own script averages the atoms' charges, and gives any maximum of the density on a bond between two like atoms of a non-metal or metalloid to those atoms.", "Electrons between the atoms, as in an electride, count as an atom's unless the density has a maximum there.", "The values leave out spin–orbit coupling.", "The remaining notes are on the crystal's structure and ground state.", "r²SCAN can make the volume of a compound of divalent Eu 5% too small.", "r²SCAN can choose the wrong magnetic order in a metal."], "caution": "The crystal's structure or ground state is in some doubt; see the notes after the results.", "structure": {"cell": {"a": 9.738, "c": 11.329}, "sites": [["Eu", "18f", 0.0401, 0.2686, 0.2066], ["Ta", "3a", 0, 0, 0], ["Ta", "3b", 0, 0, 0.5], ["O", "18f", 0.0261, 0.1765, 0.8944], ["O", "18f", 0.0281, 0.1874, 0.4053]], "relaxed_in": "r²SCAN", "starting_structure": "a guess, made by putting other elements into another crystal's structure, and relaxing or resizing it with learned potentials"}, "values": {"mean_charges_e": {"Eu": 1.77, "Ta": 2.97, "O": -1.38}, "mean_basin_volumes_Å3": {"Eu": 17.8, "Ta": 9.2, "O": 15.4}}, "ground_state": {"method": "r²SCAN", "program": "our DFT code", "energy_above_hull_meV_per_atom": 0, "magnetic_order": "ferromagnetic"}, "notes_on_the_results": {"notes": ["The remaining notes are on the crystal's structure and ground state.", "r²SCAN puts europium's filled 4f states too high, which often closes a gap, and then makes its magnetic order unreliable. In that functional the crystal's electrons nearly fill whole bands, so the real one may well be a semiconductor."]}, "run_times": {"this_property": ["Our DFT code, r²SCAN single point with Bader charges (20 atoms, 432 k-points, spin-polarised): 3.6 min on 16 vCPUs (Intel Xeon)."]}}